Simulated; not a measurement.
{"series": "Adsorption of TiCl4 on bixbyite In₂O₃(111), beyond DFT", "what_changes": "how the surface is ended", "about": "These values are gathered from the members' own records, and the series may have further members that aren't given here. A pair of members is compared in the methods that have both. The methods disagree on it if two put it in opposite orders, each by more than any stated margin, and it's otherwise too close to tell if one is within that margin. Signs are counted likewise. A percentage is null where the mean size is within the margin. Agreement between methods doesn't show that they're right.", "quantities": [{"quantity": "adsorption energy, in eV", "methods_and_checks": ["Plane-wave PAW DFT, with one adsorbate in a periodic slab's cell. A learned potential proposed the poses, r²SCAN+rVV10 relaxed the best, and the other functionals took its lowest structure, which they relaxed again on metals and left as it was elsewhere, so another form may be lower in them. Each value is for the lowest structure found in which the adsorbate stays whole, counted from the clean slab and the free adsorbate, and is negative for binding. A member that reacted in every start, or in effect in its lowest structure, is missing. Reactions weren't searched for and no barrier was calculated, so a member with no remark on a lower product may be only metastable too. Members can also differ in their cell, as each one's coverage shows, and unlike surfaces in their slab's thickness and in how fully they're ended. The methods beyond DFT are single points on r²SCAN+rVV10's structures. The RPA takes the whole slab and PBEsol's orbitals, and rSE adds renormalised single excitations. A CCSD(T)-corrected value is RPA+rSE's on the slab, or failing that r²SCAN+rVV10's, plus CCSD(T)'s difference from it on a capped cluster."], "members": [{"member": "bare bixbyite In₂O₃(111)", "note": "0.6 per nm²; Ti bonded to the surface's O at 1.75 Å, with 1 Ti–Cl bond much stretched, with 1 In–O bond of the slab opened; the search also met a lower product of a reaction, at -3.20 eV in r²SCAN+rVV10; in r²SCAN+rVV10 its class is unchecked against measurements; its own record has a doubt; in RPA+rSE its class is unchecked against measurements", "RPA+rSE": -2.28, "RPA": -2.24, "r²SCAN+rVV10": -2.5, "rev-vdW-DF2": -1.95, "RPBE-D3": -1.86, "HSE06-D3": -2.76, "ωB97M-V": -2.69}, {"member": "fluorinated bixbyite In₂O₃(111), with 3.4 bridging F per nm²", "note": "0.6 per nm²; Ti bonded to the surface's O at 1.93 Å, with 2 In–O and 3 In–F bonds of the slab opened; in r²SCAN+rVV10 its class is unchecked against measurements; in RPA+rSE its class is unchecked against measurements", "RPA+rSE": -2.23, "RPA": -1.86, "r²SCAN+rVV10": -2.18, "rev-vdW-DF2": -1.55, "RPBE-D3": -1.3, "HSE06-D3": -2.39, "ωB97M-V": -2.21}, {"member": "hydroxylated bixbyite In₂O₃(111), with 3.4 bridging OH per nm²", "note": "0.6 per nm²; Ti bonded to the surface's O at 1.67 Å, hydrogen-bonded, with 1 In–O and 1 O–H bonds of the slab opened; in r²SCAN+rVV10 its class is unchecked against measurements; in RPA+rSE its class is unchecked against measurements", "RPA+rSE": -2.51, "RPA": -2.58, "r²SCAN+rVV10": -2.78, "rev-vdW-DF2": -2.09, "RPBE-D3": -1.98, "HSE06-D3": -3.07, "ωB97M-V": -2.99}], "agreement": {"margin": 0.05, "all methods": {"on_each_member's_sign": {"agree": 3, "disagree": 0}, "on_each_pair's_order": {"agree": 2, "disagree": 0, "too_close_to_tell": 1}}, "RPA against RPA+rSE": {"on_each_member's_sign": {"agree": 3, "disagree": 0}, "on_each_pair's_order": {"agree": 2, "disagree": 0, "too_close_to_tell": 1}, "mean_difference": 0.113, "mean_absolute_difference_as_percent_of_the_mean_size": 6.8, "mean_absolute_difference_in_changes_between_members_as_percent_of_their_mean_size": 157.1}, "r²SCAN+rVV10 against RPA+rSE": {"on_each_member's_sign": {"agree": 3, "disagree": 0}, "on_each_pair's_order": {"agree": 2, "disagree": 0, "too_close_to_tell": 1}, "mean_difference": -0.147, "mean_absolute_difference_as_percent_of_the_mean_size": 7.7, "mean_absolute_difference_in_changes_between_members_as_percent_of_their_mean_size": 114.3}, "rev-vdW-DF2 against RPA+rSE": {"on_each_member's_sign": {"agree": 3, "disagree": 0}, "on_each_pair's_order": {"agree": 2, "disagree": 0, "too_close_to_tell": 1}, "mean_difference": 0.477, "mean_absolute_difference_as_percent_of_the_mean_size": 20.4, "mean_absolute_difference_in_changes_between_members_as_percent_of_their_mean_size": 125.0}, "RPBE-D3 against RPA+rSE": {"on_each_member's_sign": {"agree": 3, "disagree": 0}, "on_each_pair's_order": {"agree": 2, "disagree": 0, "too_close_to_tell": 1}, "mean_difference": 0.627, "mean_absolute_difference_as_percent_of_the_mean_size": 26.8, "mean_absolute_difference_in_changes_between_members_as_percent_of_their_mean_size": 182.1}, "HSE06-D3 against RPA+rSE": {"on_each_member's_sign": {"agree": 3, "disagree": 0}, "on_each_pair's_order": {"agree": 2, "disagree": 0, "too_close_to_tell": 1}, "mean_difference": -0.4, "mean_absolute_difference_as_percent_of_the_mean_size": 17.1, "mean_absolute_difference_in_changes_between_members_as_percent_of_their_mean_size": 142.9}, "ωB97M-V against RPA+rSE": {"on_each_member's_sign": {"agree": 3, "disagree": 0}, "on_each_pair's_order": {"agree": 2, "disagree": 0, "too_close_to_tell": 1}, "mean_difference": -0.29, "mean_absolute_difference_as_percent_of_the_mean_size": 13.0, "mean_absolute_difference_in_changes_between_members_as_percent_of_their_mean_size": 178.6}}}]}